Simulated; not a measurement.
{"series": "Local modes of Ti_Hf–H_i(0) across hosts", "what_changes": "the host", "about": "These values are gathered from the members' own records, and the series may have further members that aren't given here. A pair of members is compared in the methods that have both. The methods disagree on it if two put it in opposite orders, each by more than any stated margin, and it's otherwise too close to tell if one is within that margin. Signs are counted likewise. A percentage is null where the mean size is within the margin. Agreement between methods doesn't show that they're right.", "quantities": [{"quantity": "the harmonic wavenumber of the highest local vibrational mode of the defect's light atoms and their neighbours, in cm⁻¹", "methods_and_checks": ["Plane-wave PAW DFT in VASP, by finite displacements, in cells of 64 to 224 sites. Each method relaxes the defect itself, on one fixed lattice. A mode counts as local only outside the host's phonon bands, so a defect with none may still vibrate faster than one whose mode lies in a gap between them. Another method's value is for the mode that is highest in r²SCAN, though it may not be that method's own highest. It's r²SCAN's value times their ratio, which may be from a smaller cell or fewer k-points. A small v is a vacancy. For modes of H, r²SCAN passed a check against 43 measured lines, mostly stretches, in Si, Ge, III–V and II–VI compounds and oxides. Taking the anharmonic fundamental where one is given, it was 3.3% off on average and 12% at worst, and its changes between defects in one host were 15% off, with the right sign in all 61 that were over 3%. Ten of those stretches have only a harmonic value, which was 5% too high on average. With the same anharmonic shifts, HSE06 was about 4% off (mostly too high), PBEsol 6% (mostly too low) and RPBE 3%."], "members": [{"member": "Hf₀.₅Zr₀.₅O₂ in hafnia's polar orthorhombic form, with Hf and Zr in alternate (001) planes", "note": "In r²SCAN it lies 361% above the host's phonon bands. The light atom with the largest share is H (94%), which is nearest to O at 0.97 Å and Ti at 2.31 Å.", "r²SCAN": 3616.0, "HSE06": 3686.0, "PBEsol": 3426.0, "RPBE": 3529.0}, {"member": "hafnon, HfSiO₄", "note": "In r²SCAN it lies 204% above the host's phonon bands. The light atom with the largest share is H (94%), which is nearest to O at 0.99 Å.", "r²SCAN": 3400.0, "HSE06": 3469.0, "PBEsol": 3155.0, "RPBE": 3286.0}, {"member": "monoclinic HfO₂", "note": "In r²SCAN it lies 307% above the host's phonon bands. The light atom with the largest share is H (94%), which is nearest to O at 0.99 Å and Ti at 2.21 Å.", "r²SCAN": 3340.0, "HSE06": 3418.0, "PBEsol": 3013.0, "RPBE": 3254.0}, {"member": "polar orthorhombic HfO₂", "note": "In r²SCAN it lies 360% above the host's phonon bands. The light atom with the largest share is H (94%), which is nearest to O at 0.97 Å and Ti at 2.31 Å.", "r²SCAN": 3622.0, "HSE06": 3694.0, "PBEsol": 3431.0, "RPBE": 3533.0}], "agreement": {"margin": 10.0, "all methods": {"on_each_member's_sign": {"agree": 4, "disagree": 0}, "on_each_pair's_order": {"agree": 5, "disagree": 0, "too_close_to_tell": 1}}, "HSE06 against r²SCAN": {"on_each_member's_sign": {"agree": 4, "disagree": 0}, "on_each_pair's_order": {"agree": 5, "disagree": 0, "too_close_to_tell": 1}, "mean_difference": 72.2, "mean_absolute_difference_as_percent_of_the_mean_size": 2.1, "mean_absolute_difference_in_changes_between_members_as_percent_of_their_mean_size": 2.7}, "PBEsol against r²SCAN": {"on_each_member's_sign": {"agree": 4, "disagree": 0}, "on_each_pair's_order": {"agree": 5, "disagree": 0, "too_close_to_tell": 1}, "mean_difference": -238.0, "mean_absolute_difference_as_percent_of_the_mean_size": 6.8, "mean_absolute_difference_in_changes_between_members_as_percent_of_their_mean_size": 43.8}, "RPBE against r²SCAN": {"on_each_member's_sign": {"agree": 4, "disagree": 0}, "on_each_pair's_order": {"agree": 5, "disagree": 0, "too_close_to_tell": 1}, "mean_difference": -94.0, "mean_absolute_difference_as_percent_of_the_mean_size": 2.7, "mean_absolute_difference_in_changes_between_members_as_percent_of_their_mean_size": 8.1}}}]}